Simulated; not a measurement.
{"material": "I4/mmm BaO₂(001) on Fm-3m Cs₂PbCl₆(100)", "family": "junctions of semiconductors and insulators", "design": {"substrate": "Cs2PbCl6", "film": "BaO2", "fit": 1}, "method": "One abrupt interface between two stoichiometric slabs in vacuum, at 0 K, with the film strained to the substrate. Indices are on the axes of each space group's standard setting. Each crystal was relaxed beforehand in r²SCAN+rVV10 in VASP. The learned potential PET-MAD ranked its faces and endings, and with D3 chose the arrangement, and but for magnetic metals and some other magnets set the film's thinning and inner displacements and each slab's far face, which DFT holds as they are. r²SCAN+rVV10 in our DFT code (PAW, 480 eV, dipole correction) relaxed up to 6 Å on each side of the interface, and the same atoms of each slab alone, for up to three pairs of endings. The values are those of the pair with the highest work of separation less the cost of its two cuts, which is the potential's less what the bare slabs gain in DFT. Band edges are those of the unstrained bulk crystals in HSE06, plus any spin–orbit shift from r²SCAN in VASP, lined up by the atoms' potentials in each slab's middle, and followed to the interface along any field there.", "check_against_measurements": {"summary": "The valence offsets were compared with published measurements on 103 pairs, whatever face was measured, and the conduction offsets on 40, many of them derived from measured gaps. They were 0.91 and 0.93 eV off (root mean square). Half of the valence offsets were within 0.38 eV, but 19 missed by over 1 eV, and the worst by 3.9 eV. Sorted afterwards, those with a face that is said to be made neutral by a partly filled plane, or with a warning of a field, did no better than predicting no change, and those with a gap of over 6 eV were about 1.2 eV off. The work and the dipole are unchecked. About a fifth of the library was added after this comparison: most of its magnets, ordered alloys and semimetals, every crystal of over 24 atoms, and those with Pr, Nd or a noble gas.", "properties": {"valence offset": {"bar": "missed, with a mean error in a change of 0.92 eV, against a bar of 0.35 and 1.76 for predicting no change", "least_change_taken_as_resolved": "0.95 eV"}, "conduction offset": {"bar": "missed, with a mean error in a change of 0.70 eV, against a bar of 0.35 and 1.42 for predicting no change", "least_change_taken_as_resolved": "0.95 eV"}}}, "known_limit": "Our DFT code often warns that a k-mesh, which is shifted off Γ, lacks the crystal's symmetry. For 107 bulk crystals with that warning, the HSE06 gaps were within 0.1 eV of VASP's. Its effect on the slabs is untested.", "warnings": ["Nothing tests how far the two crystals would react in time, or whether this interface could be grown. Other faces, endings or oxygen contents can give very different values."], "caution": "Some of these results are doubtful; see the notes after them.", "substrate": {"formula": "Cs2PbCl6", "space_group": "Fm-3m", "lattice_lengths_A": [10.377, 10.377, 10.377], "face": "(100)", "cells_in_the_ending": 1, "outer_planes_before_relaxing": "CsCl, PbCl₄ at 2.6 Å (the cut goes through a plane of Cs₂Cl₂, and leaves it partly filled, with CsCl)", "on_the_relaxed_bare_face": "each element's outermost atom lies at a depth of 0.0 Å for Cl, 0.3 Å for Cs and 2.6 Å for Pb", "hse06_gap_eV": 2.42, "r2scan_rvv10_gap_without_spin_orbit_coupling_eV": 1.59, "spin_orbit_coupling_included": true, "bare_ionisation_energy_eV": 6.81, "bare_electron_affinity_eV": 4.39}, "film": {"formula": "BaO2", "space_group": "I4/mmm", "lattice_lengths_A": [3.79, 3.79, 6.813], "face": "(001)", "cells_in_the_ending": 1, "outer_planes_before_relaxing": "O, Ba at 0.7 Å, O at 1.5 Å", "on_the_relaxed_bare_face": "each element's outermost atom lies at a depth of 0.0 Å for O and 0.8 Å for Ba", "note": "The lattice lengths are the unstrained crystal's, and the bare levels the strained film's.", "hse06_gap_eV": 3.86, "r2scan_rvv10_gap_without_spin_orbit_coupling_eV": 2.68, "spin_orbit_coupling_included": true, "bare_ionisation_energy_eV": 5.36, "bare_electron_affinity_eV": 1.5}, "fit": "4 cells of BaO₂(001) on 1 of Cs₂PbCl₆(100), with [010] along [011], in 53.8 Å² and 108 atoms; the film is strained by −3.2% and −3.2% in the plane and +1.7% along its normal", "values": {"valence_offset_eV": 1.49, "conduction_offset_eV": 2.93, "work_of_separation_J_per_m2": 0.21, "shortest_distance_across_A": 3.1, "interface_dipole_eV": 0.04, "alignment": "staggered (type II), with the lower conduction edge in Cs₂PbCl₆ and the higher valence edge in BaO₂"}, "standard_errors": {"valence_offset_eV": 0.2, "conduction_offset_eV": 0.2, "interface_dipole_eV": 0.2}, "definitions": {"valence_offset_eV": "The film's valence edge less the substrate's.", "conduction_offset_eV": "The film's conduction edge less the substrate's.", "work_of_separation_J_per_m2": "The energy to part the interface into two relaxed slabs, with the film still strained.", "shortest_distance_across_A": "The shortest distance between an atom of the substrate and one of the film.", "interface_dipole_eV": "How far joining raises the film's levels against the substrate's, from where a common vacuum level puts them.", "standard_errors": "Rough allowances for tied endings, a field in a slab, charge in r²SCAN's bands or a semimetal's gap on the k-mesh. They aren't statistical, and leave out the method's own error."}, "search": ["the learned potential PET-MAD, with D3's dispersion, relaxed 32 placings, and has a work of separation of 0.23 J/m² for this one", "Cs₂PbCl₆ ends, before relaxing and in one cell of its face, in CsCl, PbCl₄ at 2.6 Å (the cut goes through a plane of Cs₂Cl₂, and leaves it partly filled, with CsCl)", "BaO₂ ends, before relaxing and in one cell of its face, in O, Ba at 0.7 Å, O at 1.5 Å"], "other_endings": [], "bonding": "shortest distance across 3.10 Å (O–Cl, the film's atom first); contacts within 1.17 times their covalent radii and 0.7 Å of both atoms' shortest: O–Cs 3.7 per nm² at 3.20–3.23 Å, Ba–Cl 3.7 per nm² at 3.46–3.57 Å", "structure": {"cell_A": [[7.337, 0.0, 0.0], [0.0, 7.337, 0.0], [0.0, 0.0, 56.0]], "symbols": "Cs Cl Pb Cl Cl Cl Cl Cl Cs Cs Cl Pb Cl Cl Cl Cl Cl Cs Cs Cl Pb Cl Cl Cl Cl Cl Cs Cs Cl Pb Cl Cl Cl Cl Cl Cs O Ba O O Ba O O Ba O O Ba O O Ba O O Ba O O Ba O O Ba O O Ba O O Ba O O Ba O O Ba O O Ba O O Ba O O Ba O O Ba O O Ba O O Ba O O Ba O O Ba O O Ba O O Ba O O Ba O O Ba O", "substrate_atoms": 36, "positions_from_the_learned_potential_A": [[3.66, 7.33, 7.28], [3.67, 3.66, 6.98], [3.67, 3.66, 9.54], [1.88, 5.46, 9.56], [5.45, 1.86, 9.56], [1.89, 1.86, 9.56], [5.45, 5.46, 9.56], [3.67, 3.67, 12.08], [0.01, 3.66, 12.15], [3.67, 7.33, 12.22], [7.34, 7.33, 12.25], [0.0, 0.0, 14.8], [5.54, 1.8, 14.8], [1.8, 5.54, 14.8], [5.54, 5.54, 14.8], [1.8, 1.8, 14.8], [0.0, -0.0, 17.34], [3.67, -0.0, 17.39], [-0.0, 3.67, 17.39], [3.67, 3.67, 17.44], [3.67, 3.67, 19.99], [1.87, 5.47, 19.99], [5.47, 1.87, 19.99], [1.87, 1.87, 19.99], [5.47, 5.47, 19.99], [3.66, 3.67, 22.54], [0.01, 3.66, 22.54], [3.67, 7.33, 22.59], [0.02, 7.33, 22.66], [7.32, 7.33, 25.19], [5.52, 1.79, 25.21], [1.78, 5.54, 25.29], [5.52, 5.54, 25.21], [1.78, 1.78, 25.3], [7.24, 7.33, 27.84], [7.25, 3.66, 27.44], [1.64, 7.31, 49.02], [7.14, 1.8, 48.26], [5.3, 3.64, 47.53], [7.14, 1.81, 45.57], [5.31, 3.64, 44.82], [7.14, 1.81, 44.09], [1.64, 7.32, 42.11], [7.14, 1.81, 41.37], [5.31, 3.65, 40.62], [7.14, 1.81, 38.65], [5.31, 3.65, 37.9], [7.14, 1.81, 37.16], [1.64, 7.32, 35.18], [7.14, 1.79, 34.42], [5.29, 3.65, 33.71], [7.14, 1.8, 31.74], [5.27, 3.64, 31.12], [7.14, 1.94, 30.26], [5.31, 7.31, 49.02], [3.47, 1.8, 48.26], [1.64, 3.64, 47.53], [3.47, 1.81, 45.57], [1.64, 3.64, 44.82], [3.47, 1.81, 44.09], [5.31, 7.32, 42.11], [3.47, 1.81, 41.37], [1.64, 3.65, 40.62], [3.47, 1.81, 38.65], [1.64, 3.65, 37.9], [3.47, 1.81, 37.16], [5.31, 7.32, 35.18], [3.47, 1.78, 34.43], [1.65, 3.65, 33.71], [3.47, 1.71, 31.69], [1.67, 3.64, 31.13], [3.47, 1.84, 30.2], [1.64, 3.64, 49.02], [7.14, 5.47, 48.26], [5.3, 7.31, 47.53], [7.14, 5.48, 45.57], [5.31, 7.31, 44.82], [7.14, 5.48, 44.09], [1.64, 3.65, 42.11], [7.14, 5.48, 41.37], [5.31, 7.32, 40.62], [7.14, 5.48, 38.65], [5.31, 7.32, 37.9], [7.14, 5.48, 37.16], [1.64, 3.65, 35.18], [7.14, 5.49, 34.42], [5.31, 7.32, 33.7], [7.14, 5.49, 31.74], [5.34, 7.31, 30.74], [7.14, 5.34, 30.26], [5.31, 3.64, 49.02], [3.47, 5.47, 48.26], [1.64, 7.31, 47.53], [3.47, 5.48, 45.57], [1.64, 7.31, 44.82], [3.47, 5.48, 44.09], [5.31, 3.65, 42.11], [3.47, 5.48, 41.37], [1.64, 7.32, 40.62], [3.47, 5.48, 38.65], [1.64, 7.32, 37.9], [3.47, 5.48, 37.16], [5.31, 3.65, 35.18], [3.47, 5.5, 34.43], [1.64, 7.31, 33.7], [3.47, 5.57, 31.69], [1.61, 7.31, 30.74], [3.47, 5.43, 30.2]], "relaxed_positions_A": [[3.66, 7.33, 7.28], [3.67, 3.66, 6.98], [3.67, 3.66, 9.54], [1.88, 5.46, 9.56], [5.45, 1.86, 9.56], [1.89, 1.86, 9.56], [5.45, 5.46, 9.56], [3.67, 3.67, 12.08], [0.01, 3.66, 12.15], [3.67, 7.33, 12.22], [7.34, 7.33, 12.25], [0.0, 0.0, 14.8], [5.54, 1.8, 14.8], [1.8, 5.54, 14.8], [5.54, 5.54, 14.8], [1.8, 1.8, 14.8], [0.0, 0.0, 17.34], [3.67, 0.0, 17.39], [0.0, 3.67, 17.39], [3.67, 3.67, 17.44], [3.67, 3.67, 19.99], [1.87, 5.47, 19.99], [5.47, 1.87, 19.99], [1.87, 1.87, 19.99], [5.47, 5.47, 19.99], [3.66, 3.67, 22.53], [0.0, 3.66, 22.57], [3.66, 7.33, 22.62], [0.01, 7.33, 22.65], [7.32, 7.33, 25.2], [5.52, 1.8, 25.17], [1.78, 5.53, 25.23], [5.52, 5.53, 25.17], [1.78, 1.79, 25.23], [7.26, 7.33, 27.79], [7.27, 3.66, 27.5], [1.64, 7.3, 49.0], [7.14, 1.8, 48.25], [5.3, 3.63, 47.51], [7.14, 1.81, 45.55], [5.31, 3.64, 44.81], [7.14, 1.81, 44.07], [1.64, 7.31, 42.1], [7.14, 1.81, 41.35], [5.31, 3.64, 40.61], [7.14, 1.81, 38.63], [5.31, 3.64, 37.89], [7.14, 1.81, 37.14], [1.64, 7.31, 35.17], [7.14, 1.8, 34.42], [5.3, 3.64, 33.69], [7.14, 1.8, 31.7], [5.27, 3.64, 31.1], [7.15, 1.92, 30.22], [5.31, 7.3, 49.0], [3.47, 1.8, 48.25], [1.64, 3.63, 47.51], [3.47, 1.81, 45.55], [1.64, 3.64, 44.81], [3.47, 1.81, 44.07], [5.31, 7.31, 42.1], [3.47, 1.81, 41.35], [1.64, 3.64, 40.61], [3.47, 1.81, 38.63], [1.64, 3.64, 37.89], [3.47, 1.81, 37.14], [5.31, 7.31, 35.17], [3.47, 1.79, 34.42], [1.65, 3.64, 33.69], [3.48, 1.72, 31.69], [1.68, 3.64, 31.11], [3.47, 1.84, 30.2], [1.64, 3.63, 49.0], [7.14, 5.46, 48.25], [5.3, 7.3, 47.51], [7.14, 5.48, 45.55], [5.31, 7.31, 44.81], [7.14, 5.48, 44.07], [1.64, 3.64, 42.1], [7.14, 5.48, 41.35], [5.31, 7.31, 40.61], [7.14, 5.48, 38.63], [5.31, 7.31, 37.89], [7.14, 5.48, 37.14], [1.64, 3.64, 35.17], [7.14, 5.49, 34.42], [5.31, 7.31, 33.68], [7.14, 5.48, 31.7], [5.33, 7.31, 30.8], [7.15, 5.36, 30.21], [5.31, 3.63, 49.0], [3.47, 5.46, 48.25], [1.64, 7.3, 47.51], [3.47, 5.48, 45.55], [1.64, 7.31, 44.81], [3.47, 5.48, 44.07], [5.31, 3.64, 42.1], [3.47, 5.48, 41.35], [1.64, 7.31, 40.61], [3.47, 5.48, 38.63], [1.64, 7.31, 37.89], [3.47, 5.48, 37.14], [5.31, 3.64, 35.17], [3.47, 5.5, 34.42], [1.63, 7.31, 33.68], [3.48, 5.56, 31.69], [1.62, 7.31, 30.81], [3.47, 5.45, 30.2]], "largest_force_eV_per_A": 0.04}, "notes_on_the_results": {"warnings": ["Cs₂PbCl₆'s bare levels, and so the dipole, are those of its partly filled plane, and may be far from a real surface's. So may the line-up, where the crystals hardly bond.", "In the slab of BaO₂, the elements' potentials have shifted from the bulk's by amounts that differ by 0.42 eV, and their mean places its edges.", "In r²SCAN's narrower gaps the two crystals' bands overlap, so charge that passes between them may make the offsets too small."]}, "run_times": ["structure search with the learned potential PET-MAD and D3 (108 atoms): 206 s on 16 vCPUs (AMD EPYC).", "r²SCAN+rVV10 potentials and edges of a bulk crystal in our DFT code, 2 runs (3 to 9 atoms): 4 to 6 s each on 16 vCPUs (AMD EPYC, Intel Xeon).", "HSE06 band edges of a bulk crystal in our DFT code, 2 runs (3 to 9 atoms): 8 to 17 s each on 16 vCPUs (AMD EPYC, Intel Xeon).", "r²SCAN+rVV10 relaxation of a slab in our DFT code, 3 runs (36 to 108 atoms): 23 to 189 s each on 16 vCPUs (AMD EPYC, Intel Xeon).", "r²SCAN+rVV10 single point of a slab in our DFT code, 3 runs (36 to 108 atoms): 23 to 184 s each on 16 vCPUs (AMD EPYC, Intel Xeon)."]}